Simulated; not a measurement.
{"film": "amorphous In–Sn–Zn oxide (In:Sn:Zn = 1:1:1)", "defect": "one H in an oxygen vacancy", "series": "Single H atoms in oxygen vacancies in amorphous In–Sn–Zn oxide (In:Sn:Zn = 1:1:1), from site to site", "method": "Plane-wave PAW DFT in our DFT code, at the one k-point (¼, ¼, ¼) and at the film's own fixed lattice. r²SCAN found the structures, with the middle of a smooth cutoff at 330 eV in the searches and then at 540 eV. HSE06, DD-PBE0 and HISS are single points at those structures, at 510 eV. DD-PBE0 has 1/ε∞ = 0.256 of exact exchange, by the film's calculated ε∞, and HISS is a double range-separated hybrid. An even number of electrons was relaxed without spin, and then tested for a lower magnetic state in r²SCAN, but in the hybrids only at saddles with a narrow gap. \"HSE06, relaxed\" is no single point, but has each structure converged again in HSE06. At each charge DFT relaxed starting structures about the site, and for a full shell that stayed there a learned potential proposed more. The lowest form at the site was taken, which needn't be the lowest in the cell. Where hops were searched, it then settled, step by step, into any lower minimum that it reaches with its electrons kept, either over less than 0.2 eV or, if that minimum is no hop away, by a way no higher than its lowest hop. Values are for the settled form unless they say otherwise. Only forms with the H on metal were searched, and a hydroxyl beside trapped electrons may lie lower, as one did by 1.1 eV in r²SCAN in a cell of amorphous SnO₂. Further electrons count as the defect's if a metal within 4.2 Å of the H has a good share of them, so their trap may be a new bond beside it. Some starts at −1 moved metals, an O or the H by 1 to 3 Å to make room for one, and how fast such a form arises is unknown. The learned potential followed up only the first round of those starts, and only where that gave a new or lower form. A hop moves an O or H by over 1.5 Å to another site, or changes what an H is bonded to. It keeps any trapped electrons at every minimum and saddle on its way, and in r²SCAN has a barrier back of at least 0.15 eV. Its barrier is r²SCAN's highest saddle over the start, with no zero-point energy or correction for images. Where it has several, those within 0.1 eV of that one were tested too, and some lower ones, as where its prefactor is large. Its rate adds the waiting time over any of them that lengthens the wait by a quarter or more in some method. An untested one may still be the slowest. A rate is along that one way, and counts no time in any minimum but the start. A hop's end may fall further. A single hop may be undone, so these aren't the activation energies of diffusion. Climbing-image nudged elastic bands (NEBs) ran towards the likeliest neighbouring minima. A saddle was sought at each hump, and any that converged was relaxed down both sides, until saddles, or NEBs with no hump, joined the two ends, or a few rounds had run. The lowest hops found are given, with each sort of end in turn. Rates are from harmonic transition-state theory with quantum modes and no thermal expansion, times Skodje and Truhlar's tunnelling factor for a parabolic barrier. A prefactor is one saddle's rate divided by exp(−barrier/kT), so it includes the zero-point energy, which the barrier leaves out. Every method's rate has r²SCAN's prefactor, in which any other mode within 15 cm⁻¹ of zero counts as 15. The modes are the whole cell's, at the lower cutoff. Structures and charges are r²SCAN's. A metal counts as bonded to O and to H within 2.65 and 2.45 Å for In, 2.6 and 2.35 Å for Sn and 2.5 and 2.25 Å for Zn. A bond to O is broken or made if it passes that by 0.15 Å on both sides. Coordinates are in Å from the O, the vacant site, the H or the middle of two H.", "film's_making": "The film is modelled by 6 cubic and periodic cells of 150 atoms, with no surface and no hydrogen of their own. They're fully oxidised (In at +3, Sn at +4, Zn at +2), so no cation dopes them, and they have no carriers. A learned potential cooled each from a melt, at 30 K/ps from 1,900 to 700 K, at no pressure. Its cations began mixed at random, and cells so small can't show whether they would separate. 1 more of this film's cells was dropped for beginning to crystallise. r²SCAN relaxed the cells to zero pressure, though a cube keeps a shear stress, mostly of 1 to 2 GPa, and aged them: it put a vacancy (neutral, and +2) or a proton at each O, or a hydride beside each metal atom, relaxed, undid that and relaxed again, and kept forms that were over 0.04 eV lower with no O–O or metal–metal bond. A wider search can still find lower ones. A sputtered or ALD film isn't made so, and its structure may differ.", "known_errors": "A random sample of defects was repeated, across some tens of amorphous oxides of In or Sn with various other cations. At the same structures, 55 r²SCAN barriers differed in VASP by 0.04 eV (root mean square; 5% of their mean). Against the RPA at the same structures, 227 barriers differed by 14% of their mean in r²SCAN, 8% in HSE06, 7% in DD-PBE0 and 18% in HISS (root mean squares). On average r²SCAN's were 7% lower, and HISS's 7% higher. The following tests are of the same methods in amorphous In–Ga–Zn oxides, and not in this film. At 34 sites r²SCAN's search was repeated with twice the effort and another seed. Of their 50 lowest barriers, 37 stayed within 0.05 eV. The rest moved by a median of 24%, and three several-fold, mostly as the defect began in another form. At the full cutoff and with opposite finite differences, 12 hops' r²SCAN prefactors moved by 0.08 of a decade (root mean square; 20%), but the harmonic approximation itself wasn't tested. Converged again in cells eight times as large, in r²SCAN at the lower cutoff, 61 barriers moved by 0.10 eV (root mean square; 12% of their mean), and most where the defect rearranges the film widely. Nine more had saddles whose filled level lay over r²SCAN's conduction edge or within 0.3 eV of it, and at least four of those ionised. Even with their electrons kept at the defect, the nine fell by 25% on average (17% in HSE06 at those structures), and two by over 75%.", "lab_check": "Nothing that this method gives for defects in this film has been checked against measurements. Against six measured amorphous oxides with Sn or Mg, HSE06's gaps were on average 31% too narrow, and HISS's and DD-PBE0's 12 and 15% off (root mean squares). What follows is of the same method in oxides of In, Ga and Zn alone. We found no measured barrier or rate that is known to be this defect's, so these values are unchecked. Models of films' anneals and transistors' drift that were built on like calculations have missed their tests against measurements.", "cell": {"atoms": "In20 Sn20 Zn20 O90", "side_Å": 12.37, "film's_density_g/cm³": 6.49}, "site": "cell 1, site 133 (In2SnZn), an O that was chosen at random, apart from its cell's others", "charges": [{"charge": "+1", "start": {"vacant_O_site_in_the_perfect_film": {"its_metals_(and_how_many_O_each_has)": "Zn at 1.99 Å (4 O), Sn at 2.10 Å (6 O), In at 2.30 Å (6 O), In at 2.33 Å (5 O)", "Bader_charge_e": -1.3, "electron's_potential_energy_over_the_mean_at_O_eV": -0.14}, "hydrogen_is": "H on metal", "hydrogen": [{"nearest_O_Å": 2.817, "its_metals": "Sn at 1.76 Å (5 O)", "Bader_charge_e": -0.4}]}, "search": "36 relaxations at neighbouring places, 26 NEBs and 28 saddles", "hops": [{"hop": "from H on metal to a hydroxyl", "saddles_on_the_way": 2, "H_moves_Å": [2.96], "film's_change": {"furthest_move": "Zn by 1.85 Å", "move_over_0.5_Å": "2 Zn and 1 In", "bonds_broken": "2 In–O and 4 Zn–O", "bonds_made": "1 In–O and 3 Zn–O"}, "saddle": {"its_unstable_mode_moves_most": "H", "hydrogen": [{"nearest_O_Å": 1.434, "next_O_Å": 2.44, "between_those_O_Å": 2.67, "nearest_O's_metals": "In at 2.04 Å (4 O), In at 2.21 Å (6 O), In at 2.45 Å (5 O)", "its_metals": "Sn at 1.90 Å (5 O), In at 2.45 Å (4 O)", "Bader_charge_e": 0.03}], "atoms_within_3.5_Å_of_the_moving_H_xyz": "H 0.00 0.00 0.00; O 0.24 -0.63 1.27; Sn -1.53 0.47 -1.04; O -2.03 0.76 1.11; In 1.44 -1.96 0.28; O -1.98 -1.62 -0.58; In -0.40 1.57 2.13; In -1.83 -1.27 1.68; O 3.04 -0.98 -0.56; O 0.35 3.11 0.98; O 2.56 1.42 1.70; O -1.60 2.61 -1.45; O 0.58 -3.23 -1.11", "imaginary_wavenumber_cm⁻¹": 1210}, "end": {"hydrogen_is": "a hydroxyl", "hydrogen": [{"nearest_O_Å": 0.992, "next_O_Å": 1.91, "between_those_O_Å": 2.89, "nearest_O's_metals": "In at 2.08 Å (4 O), In at 2.42 Å (6 O), In at 2.45 Å (6 O)", "Bader_charge_e": 0.6}], "trapped_electrons": {"of_the_highest_filled_level": "Sn with 5 O has 35% (and gains 1.02 e)"}}, "end_over_the_start_eV": {"r²SCAN": 0.31, "HSE06": 0.27, "DD-PBE0": 0.28, "HISS": 0.44}, "barrier_eV": {"r²SCAN": 1.44, "HSE06": 1.46, "DD-PBE0": 1.49, "HISS": 1.71, "HSE06, relaxed": 1.46}, "barrier's_range_across_methods": {"eV": 0.27, "percent_of_their_mean": 18}, "zero-point_change_eV": -0.06, "rates": {"100 °C": {"prefactor_THz": 130.0, "log10_of_the_rate_per_second": {"r²SCAN": -5.3, "HSE06": -5.7, "DD-PBE0": -6.0, "HISS": -8.9, "HSE06, relaxed": -5.7}, "range_in_decades": 3.6, "H's_rate_over_D's": 3.1}, "250 °C": {"prefactor_THz": 53.0, "log10_of_the_rate_per_second": {"r²SCAN": -0.1, "HSE06": -0.4, "DD-PBE0": -0.6, "HISS": -2.7, "HSE06, relaxed": -0.4}, "range_in_decades": 2.6, "H's_rate_over_D's": 2.0}, "400 °C": {"prefactor_THz": 38.0, "log10_of_the_rate_per_second": {"r²SCAN": 2.8, "HSE06": 2.6, "DD-PBE0": 2.4, "HISS": 0.8, "HSE06, relaxed": 2.6}, "range_in_decades": 2.0, "H's_rate_over_D's": 1.7}}, "notes": ["At the end, relaxing in HSE06 led to another structure, with a move of 0.6 Å, so that has no value."]}, {"hop": "from H on metal to a hydroxyl", "saddles_on_the_way": 1, "H_moves_Å": [2.23], "film's_change": {"furthest_move": "O by 0.84 Å", "move_over_0.5_Å": "2 O", "bonds_broken": "2 In–O and 1 Sn–O", "bonds_made": "1 In–O"}, "saddle": {"its_unstable_mode_moves_most": "H", "hydrogen": [{"nearest_O_Å": 1.461, "its_metals": "Sn at 1.97 Å (5 O)", "Bader_charge_e": 0.08}], "atoms_within_3.5_Å_of_the_moving_H_xyz": "H 0.00 0.00 0.00; O 0.52 -1.37 -0.05; Sn -1.53 1.16 0.45; O -1.98 -0.94 1.15; Zn -1.33 -2.10 -0.38; In 1.36 -1.16 1.83; O 0.72 -0.90 -2.64; O -2.09 1.20 -1.75; Zn 2.85 1.23 -0.43; O 3.01 -0.23 1.03; O 0.24 -0.19 3.23; Sn 1.34 -2.57 -1.62; O 2.08 1.44 -2.15; O -2.31 -1.42 -1.95; In -1.21 -0.08 -3.21; O -1.88 1.48 2.54", "imaginary_wavenumber_cm⁻¹": 1220}, "end": {"hydrogen_is": "a hydroxyl", "hydrogen": [{"nearest_O_Å": 0.982, "next_O_Å": 1.9, "between_those_O_Å": 2.51, "nearest_O's_metals": "Zn at 2.07 Å (5 O), In at 2.12 Å (4 O), Sn at 2.20 Å (6 O)", "Bader_charge_e": 0.6}], "trapped_electrons": {"of_the_highest_filled_level": "Sn with 5 O has 34% (and gains 1.06 e)"}}, "end_over_the_start_eV": {"r²SCAN": 0.43, "HSE06": 0.27, "DD-PBE0": 0.27, "HISS": 0.32, "HSE06, relaxed": 0.27}, "barrier_eV": {"r²SCAN": 1.48, "HSE06": 1.4, "DD-PBE0": 1.42, "HISS": 1.54, "HSE06, relaxed": 1.4}, "barrier's_range_across_methods": {"eV": 0.14, "percent_of_their_mean": 9}, "zero-point_change_eV": -0.05, "rates": {"100 °C": {"prefactor_THz": 67.0, "log10_of_the_rate_per_second": {"r²SCAN": -6.2, "HSE06": -5.1, "DD-PBE0": -5.3, "HISS": -6.9, "HSE06, relaxed": -5.1}, "range_in_decades": 1.8, "H's_rate_over_D's": 3.4}, "250 °C": {"prefactor_THz": 26.0, "log10_of_the_rate_per_second": {"r²SCAN": -0.9, "HSE06": -0.1, "DD-PBE0": -0.3, "HISS": -1.4, "HSE06, relaxed": -0.1}, "range_in_decades": 1.3, "H's_rate_over_D's": 2.1}, "400 °C": {"prefactor_THz": 18.0, "log10_of_the_rate_per_second": {"r²SCAN": 2.2, "HSE06": 2.7, "DD-PBE0": 2.6, "HISS": 1.8, "HSE06, relaxed": 2.8}, "range_in_decades": 1.0, "H's_rate_over_D's": 1.7}}}, {"hop": "H moves among the metals", "saddles_on_the_way": 2, "H_moves_Å": [4.24], "film's_change": {"furthest_move": "Zn by 1.78 Å", "move_over_0.5_Å": "1 Zn and 1 O", "bonds_broken": "1 In–O, 1 Sn–O and 3 Zn–O", "bonds_made": "3 Zn–O"}, "saddle": {"its_unstable_mode_moves_most": "H", "hydrogen": [{"nearest_O_Å": 2.089, "its_metals": "In at 1.78 Å (5 O), In at 2.03 Å (5 O)", "Bader_charge_e": -0.31}], "atoms_within_3.5_Å_of_the_moving_H_xyz": "H 0.00 0.00 0.00; In -0.70 -1.45 -0.75; In 1.99 0.37 0.01; O 0.61 1.83 0.80; O -1.84 -0.45 1.01; O 1.22 -0.89 -1.69; O 0.83 -0.09 2.64; In -2.20 1.73 1.12; O 1.80 1.84 -1.63; Zn 1.05 0.63 -2.93; O 0.27 -3.22 0.16; O -2.78 -0.86 -1.69; In -1.23 -0.72 3.08", "imaginary_wavenumber_cm⁻¹": 453}, "end": {"hydrogen_is": "H on metal", "hydrogen": [{"nearest_O_Å": 2.307, "its_metals": "In at 1.92 Å (5 O), In at 1.97 Å (4 O)", "Bader_charge_e": -0.42}]}, "end_over_the_start_eV": {"r²SCAN": 1.89, "HSE06": 1.87, "DD-PBE0": 1.89, "HISS": 2.03}, "barrier_eV": {"r²SCAN": 2.62, "HSE06": 2.65, "DD-PBE0": 2.67, "HISS": 2.92, "HSE06, relaxed": 2.64}, "barrier's_range_across_methods": {"eV": 0.3, "percent_of_their_mean": 11}, "zero-point_change_eV": -0.05, "rates": {"100 °C": {"prefactor_THz": 330.0, "log10_of_the_rate_per_second": {"r²SCAN": -20.8, "HSE06": -21.3, "DD-PBE0": -21.6, "HISS": -24.9, "HSE06, relaxed": -21.1}, "range_in_decades": 4.0, "H's_rate_over_D's": 1.4}, "250 °C": {"prefactor_THz": 310.0, "log10_of_the_rate_per_second": {"r²SCAN": -10.7, "HSE06": -11.0, "DD-PBE0": -11.3, "HISS": -13.6, "HSE06, relaxed": -10.9}, "range_in_decades": 2.9, "H's_rate_over_D's": 1.4}, "400 °C": {"prefactor_THz": 300.0, "log10_of_the_rate_per_second": {"r²SCAN": -5.1, "HSE06": -5.4, "DD-PBE0": -5.5, "HISS": -7.3, "HSE06, relaxed": -5.3}, "range_in_decades": 2.2, "H's_rate_over_D's": 1.4}}, "notes": ["At the end, relaxing in HSE06 led to another structure, with a move of 0.6 Å, so that has no value."]}]}], "note_on_the_runs": "A run of rough relaxations has up to four, with the time of all and the steps of the longest.", "run_times": ["rough r²SCAN relaxations of a search, in our DFT code, 9 runs (150 atoms): 535 to 1,166 s each on 4 vCPUs (AMD EPYC, Intel Xeon).", "rough r²SCAN bands, with their saddles and descents, in our DFT code, 26 runs (150 atoms): 156 to 3,999 s each on 4 vCPUs (AMD EPYC, Intel Xeon).", "r²SCAN saddle search and single point, in our DFT code, 3 runs (150 atoms): 168 to 356 s each on 8 vCPUs (AMD EPYC, Intel Xeon).", "single points in HSE06, DD-PBE0, HISS, with the search for lower states, in our DFT code, 6 runs (150 atoms): 37 to 90 s each on one H100.", "HSE06 saddle search and single point, in our DFT code, 3 runs (150 atoms): 29 to 35 s each on one H100.", "r²SCAN relaxation and single point, in our DFT code, 3 runs (150 atoms): 132 to 387 s each on 8 vCPUs (AMD EPYC, Intel Xeon).", "HSE06 relaxation and single point, in our DFT code, 3 runs (150 atoms): 22 to 30 s each on one H100.", "the whole cell's rough r²SCAN force constants, by finite differences, in our DFT code, 4 runs (150 atoms): 155 to 164 s each on one H100."]}